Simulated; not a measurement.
{"series": "added Cl (1/4 for each (1×1) cell), on bare (100) faces of the class: metallic nitride", "what_changes": "the material, and with it the slab's cell and thickness", "about": "These values are gathered from the members' own records, and the series may have further members that aren't given here. A pair of members is compared in the methods that have both. The methods disagree on it if two put it in opposite orders, each by more than any stated margin, and it's otherwise too close to tell if one is within that margin. Signs are counted likewise. A percentage is null where the mean size is within the margin. Agreement between methods doesn't show that they're right.", "quantities": [{"quantity": "the mean energy of 1/2 Cl₂(g) → Cl(surface), in eV", "methods_and_checks": [{"for": ["bare HfN(100), at 2.5 per nm²", "bare NbN(100), at 2.6 per nm²", "bare TiN(100), at 2.8 per nm²", "bare VN(100), at 3.0 per nm²", "bare ZrN(100), at 2.4 per nm²"], "about": "r²SCAN+rVV10, on the lowest structures that a search on learned potentials and DFT's relaxations found. A mean or a change counts from the starting surface. RPBE and rev-vdW-DF2 are single points on the r²SCAN+rVV10 structures and lattice, and of those only rev-vdW-DF2 has dispersion. The cell keeps the untreated lattice, so a modified layer can be strained. Energies have no zero-point, thermal or spin–orbit terms, and none is a barrier. These values haven't been checked against measurements."}, {"for": ["bare cubic TaN(100), at 2.6 per nm²"], "about": "r²SCAN+rVV10, on the lowest structures that a search on learned potentials and DFT's relaxations found. A mean or a change counts from the starting surface. RPBE and rev-vdW-DF2 are single points on the r²SCAN+rVV10 structures and lattice, and of those only rev-vdW-DF2 has dispersion. The cell keeps the untreated lattice, so a modified layer can be strained. Energies have no zero-point, thermal or spin–orbit terms, and none is a barrier. These values haven't been checked against measurements. "}], "members": [{"member": "bare HfN(100), at 2.5 per nm²", "note": "The added atoms lie on the surface, and break none of its back bonds.", "r²SCAN+rVV10": -3.71, "RPBE": -3.08, "rev-vdW-DF2": -3.3}, {"member": "bare NbN(100), at 2.6 per nm²", "note": "The added atoms lie on the surface, and break none of its back bonds.", "r²SCAN+rVV10": -2.74, "RPBE": -2.14, "rev-vdW-DF2": -2.46}, {"member": "bare TiN(100), at 2.8 per nm²", "note": "The added atoms lie on the surface, and break none of its back bonds.", "r²SCAN+rVV10": -2.73, "RPBE": -2.15, "rev-vdW-DF2": -2.41}, {"member": "bare VN(100), at 3.0 per nm²", "note": "The added atoms lie on the surface, and break none of its back bonds. Its own record lists a doubt.", "r²SCAN+rVV10": -2.14, "RPBE": -1.36, "rev-vdW-DF2": -1.61}, {"member": "bare ZrN(100), at 2.4 per nm²", "note": "The added atoms lie on the surface, and break none of its back bonds.", "r²SCAN+rVV10": -3.44, "RPBE": -2.83, "rev-vdW-DF2": -3.06}, {"member": "bare cubic TaN(100), at 2.6 per nm²", "note": "The added atoms lie on the surface, and break none of its back bonds. Its own record lists a doubt.", "r²SCAN+rVV10": -3.08, "RPBE": -2.44, "rev-vdW-DF2": -2.77}], "agreement": {"margin": 0.03, "all methods": {"on_each_member's_sign": {"agree": 6, "disagree": 0}, "on_each_pair's_order": {"agree": 14, "disagree": 0, "too_close_to_tell": 1}}, "RPBE against r²SCAN+rVV10": {"on_each_member's_sign": {"agree": 6, "disagree": 0}, "on_each_pair's_order": {"agree": 14, "disagree": 0, "too_close_to_tell": 1}, "mean_difference": 0.64, "mean_absolute_difference_as_percent_of_the_mean_size": 21.5, "mean_absolute_difference_in_changes_between_members_as_percent_of_their_mean_size": 11.0}, "rev-vdW-DF2 against r²SCAN+rVV10": {"on_each_member's_sign": {"agree": 6, "disagree": 0}, "on_each_pair's_order": {"agree": 14, "disagree": 0, "too_close_to_tell": 1}, "mean_difference": 0.372, "mean_absolute_difference_as_percent_of_the_mean_size": 12.5, "mean_absolute_difference_in_changes_between_members_as_percent_of_their_mean_size": 15.6}}}, {"quantity": "the change of the work function, in eV", "methods_and_checks": [{"for": ["bare HfN(100), at 2.5 per nm²", "bare NbN(100), at 2.6 per nm²", "bare TiN(100), at 2.8 per nm²", "bare VN(100), at 3.0 per nm²", "bare ZrN(100), at 2.4 per nm²"], "about": "r²SCAN+rVV10, on the lowest structures that a search on learned potentials and DFT's relaxations found. A mean or a change counts from the starting surface. RPBE and rev-vdW-DF2 are single points on the r²SCAN+rVV10 structures and lattice, and of those only rev-vdW-DF2 has dispersion. The cell keeps the untreated lattice, so a modified layer can be strained. Energies have no zero-point, thermal or spin–orbit terms, and none is a barrier. These values haven't been checked against measurements."}, {"for": ["bare cubic TaN(100), at 2.6 per nm²"], "about": "r²SCAN+rVV10, on the lowest structures that a search on learned potentials and DFT's relaxations found. A mean or a change counts from the starting surface. RPBE and rev-vdW-DF2 are single points on the r²SCAN+rVV10 structures and lattice, and of those only rev-vdW-DF2 has dispersion. The cell keeps the untreated lattice, so a modified layer can be strained. Energies have no zero-point, thermal or spin–orbit terms, and none is a barrier. These values haven't been checked against measurements. "}], "members": [{"member": "bare HfN(100), at 2.5 per nm²", "r²SCAN+rVV10": 1.69, "RPBE": 1.79, "rev-vdW-DF2": 1.6}, {"member": "bare NbN(100), at 2.6 per nm²", "r²SCAN+rVV10": 2.04, "RPBE": 2.02, "rev-vdW-DF2": 1.85}, {"member": "bare TiN(100), at 2.8 per nm²", "r²SCAN+rVV10": 2.39, "RPBE": 2.39, "rev-vdW-DF2": 2.19}, {"member": "bare VN(100), at 3.0 per nm²", "note": "Its own record lists a doubt.", "r²SCAN+rVV10": 2.52, "RPBE": 2.07, "rev-vdW-DF2": 1.8}, {"member": "bare ZrN(100), at 2.4 per nm²", "r²SCAN+rVV10": 2.19, "RPBE": 2.26, "rev-vdW-DF2": 2.03}, {"member": "bare cubic TaN(100), at 2.6 per nm²", "note": "Its own record lists a doubt.", "r²SCAN+rVV10": 1.83, "RPBE": 1.8, "rev-vdW-DF2": 1.65}], "agreement": {"margin": 0.03, "all methods": {"on_each_member's_sign": {"agree": 6, "disagree": 0}, "on_each_pair's_order": {"agree": 11, "disagree": 3, "too_close_to_tell": 1}}, "RPBE against r²SCAN+rVV10": {"on_each_member's_sign": {"agree": 6, "disagree": 0}, "on_each_pair's_order": {"agree": 12, "disagree": 2, "too_close_to_tell": 1}, "mean_difference": -0.055, "mean_absolute_difference_as_percent_of_the_mean_size": 5.3, "mean_absolute_difference_in_changes_between_members_as_percent_of_their_mean_size": 51.3}, "rev-vdW-DF2 against r²SCAN+rVV10": {"on_each_member's_sign": {"agree": 6, "disagree": 0}, "on_each_pair's_order": {"agree": 12, "disagree": 3}, "mean_difference": -0.257, "mean_absolute_difference_as_percent_of_the_mean_size": 12.2, "mean_absolute_difference_in_changes_between_members_as_percent_of_their_mean_size": 54.8}}}]}